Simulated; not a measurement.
{"material": "ZrPtGa", "structure_type": "space group P-62m", "space_group": "P-62m (189)", "method": "Plane-wave PAW DFT, on a perfect, fully ordered crystal. r²SCAN, PBEsol and RPBE each relaxed it at 0 K within its space group, and searched its primitive cell for a lower electronic or magnetic state. Each keeps its own lattice. The main method is r²SCAN, whose lattice and moments any further method takes, with no such search. Spin–orbit coupling is left out unless it's named. The values are thermal means at 295 K over the interpolated bands' Fermi surface, of both spins. ρλ is the resistivity times the mean free path if every state has the same path, and at equal specularity and reflection a lower one usually means that walls and grain boundaries cost less. Its mean is that of the mean conductivity. The ballistic conductance is per area of the named plane. Sheets are counted in the double-zone scheme where the space group sticks bands together. A separate HSE06 run did search for a lower state, and the doubts give its result. These values have no lab check of their own.", "conventional_cell_by_method": {"r²SCAN": {"a_A": 7.1277, "c_A": 3.6007}, "PBEsol": {"a_A": 7.101, "c_A": 3.5555}, "RPBE": {"a_A": 7.231, "c_A": 3.6249}}, "primitive_cell_in_r²SCAN": {"vectors_A": [[7.1277, 0.0, 0.0], [-3.5638, 6.1727, 0.0], [0.0, 0.0, 3.6007]], "fractional_sites": [["Zr", 0.3967, 0.0, 0.0], ["Zr", 0.0, 0.3967, 0.0], ["Zr", 0.6033, 0.6033, 0.0], ["Pt", 0.0, 0.0, 0.0], ["Pt", 0.3333, 0.6667, 0.5], ["Pt", 0.6667, 0.3333, 0.5], ["Ga", 0.7358, 0.0, 0.5], ["Ga", 0.0, 0.7358, 0.5], ["Ga", 0.2642, 0.2642, 0.5]]}, "doubts": ["Some of these results are doubtful; see the notes after them."], "by_method": {"r²SCAN": {"rho_lambda_1e-16_ohm_m2": {"along a": 416.0, "along c": 9.68, "mean": 27.8}, "ballistic_conductance_1e15_S_m2": {"(0001)": 0.528, "(10-10)": 0.066, "(11-20)": 0.0655, "(10-11)": 0.456, "mean over all planes": 0.27}, "area_of_both_spins_per_A2": 11.0, "mean_speed_1e5_m_s": 5.89, "states_per_eV_and_atom": 0.21}, "PBEsol": {"rho_lambda_1e-16_ohm_m2": {"along a": 345.0, "along c": 9.66, "mean": 27.5}, "ballistic_conductance_1e15_S_m2": {"(0001)": 0.532, "(10-10)": 0.0727, "(11-20)": 0.072, "(10-11)": 0.46, "mean over all planes": 0.273}, "area_of_both_spins_per_A2": 11.1, "mean_speed_1e5_m_s": 5.47, "states_per_eV_and_atom": 0.223}, "RPBE": {"rho_lambda_1e-16_ohm_m2": {"along a": 370.0, "along c": 10.0, "mean": 28.5}, "ballistic_conductance_1e15_S_m2": {"(0001)": 0.513, "(10-10)": 0.0695, "(11-20)": 0.069, "(10-11)": 0.444, "mean over all planes": 0.263}, "area_of_both_spins_per_A2": 10.7, "mean_speed_1e5_m_s": 5.2, "states_per_eV_and_atom": 0.239}, "r²SCAN with spin–orbit coupling": {"rho_lambda_1e-16_ohm_m2": {"along a": 508.0, "along c": 9.64, "mean": 27.9}, "ballistic_conductance_1e15_S_m2": {"(0001)": 0.528, "(10-10)": 0.0559, "(11-20)": 0.0558, "(10-11)": 0.456, "mean over all planes": 0.269}, "area_of_both_spins_per_A2": 11.0, "mean_speed_1e5_m_s": 5.7, "states_per_eV_and_atom": 0.213}, "LAK": {"rho_lambda_1e-16_ohm_m2": {"along a": 486.0, "along c": 9.65, "mean": 27.8}, "ballistic_conductance_1e15_S_m2": {"(0001)": 0.528, "(10-10)": 0.0605, "(11-20)": 0.0599, "(10-11)": 0.456, "mean over all planes": 0.269}, "area_of_both_spins_per_A2": 11.0, "mean_speed_1e5_m_s": 6.14, "states_per_eV_and_atom": 0.2}, "TASK": {"rho_lambda_1e-16_ohm_m2": {"along a": 477.0, "along c": 9.65, "mean": 27.8}, "ballistic_conductance_1e15_S_m2": {"(0001)": 0.528, "(10-10)": 0.0616, "(11-20)": 0.0611, "(10-11)": 0.456, "mean over all planes": 0.27}, "area_of_both_spins_per_A2": 11.0, "mean_speed_1e5_m_s": 6.42, "states_per_eV_and_atom": 0.192}, "HSE06": {"rho_lambda_1e-16_ohm_m2": {"along a": 548.0, "along c": 9.62, "mean": 27.9}, "ballistic_conductance_1e15_S_m2": {"(0001)": 0.529, "(10-10)": 0.0579, "(11-20)": 0.0575, "(10-11)": 0.457, "mean over all planes": 0.269}, "area_of_both_spins_per_A2": 11.0, "mean_speed_1e5_m_s": 6.93, "states_per_eV_and_atom": 0.176}}, "mean_rho_lambda": {"range_across_methods_as_percent_of_their_mean": 3.7, "over_copper's_in_the_same_functional": {"r²SCAN": 4.22, "PBEsol": 4.21, "RPBE": 4.11, "r²SCAN with spin–orbit coupling": 4.23, "LAK": 4.22, "TASK": 4.23, "HSE06": 4.23}}, "sheets_in_r²SCAN_at_0_K_with_at_least_1_percent_of_the_area": [{"copies": 2, "form": "open", "percent_of_the_area": 34.0, "mean_speed_1e5_m_s": 5.68}, {"copies": 2, "form": "open", "percent_of_the_area": 33.0, "mean_speed_1e5_m_s": 6.45}, {"copies": 2, "form": "open", "percent_of_the_area": 33.0, "mean_speed_1e5_m_s": 5.55}], "percent_of_the_projected_states_within_0.1_eV_of_the_Fermi_level_in_r²SCAN": {"Zr s": 3, "Zr p": 3, "Zr d": 53, "Pt s": 1, "Pt p": 4, "Pt d": 16, "Ga s": 2, "Ga p": 17}, "notes_on_the_results": {"doubts": ["In r²SCAN, PBEsol and r²SCAN with spin–orbit coupling the program warned that its phonons hadn't converged with their meshes.", "Its lattice has imaginary harmonic phonons at 295 K in r²SCAN, PBEsol, RPBE and r²SCAN with spin–orbit coupling, of up to 8.4i meV. Whether the real crystal keeps this structure wasn't calculated.", "In HSE06 the program warned of a possible lower state, with a gap or unpaired spins, though true metals can get that warning too. A search of the primitive cell found none."]}, "run_times": ["r²SCAN relaxation of the crystal, with a search for lower electronic states, in the DFT code (9 atoms): 208 s on 32 vCPUs (AMD EPYC 9755).", "PBEsol relaxation of the crystal, with a search for lower electronic states, in the DFT code (9 atoms): 183 s on 32 vCPUs (Intel Xeon).", "RPBE relaxation of the crystal, with a search for lower electronic states, in the DFT code (9 atoms): 102 s on 32 vCPUs (AMD EPYC).", "r²SCAN Fermi surface, in the DFT code (9 atoms): 156 s on 16 vCPUs (Intel Xeon).", "PBEsol Fermi surface, in the DFT code (9 atoms): 28 s on 16 vCPUs (AMD EPYC 9755).", "RPBE Fermi surface, in the DFT code (9 atoms): 18 s on 16 vCPUs (AMD EPYC).", "r²SCAN with spin–orbit coupling Fermi surface, in the DFT code (9 atoms): 131 s on 16 vCPUs (AMD EPYC 9755).", "LAK Fermi surface, in the DFT code (9 atoms): 35 s on 16 vCPUs (Intel Xeon).", "TASK Fermi surface, in the DFT code (9 atoms): 33 s on 16 vCPUs (AMD EPYC).", "HSE06 Fermi surface, in the DFT code (9 atoms): 54 s on 16 vCPUs (AMD EPYC).", "HSE06 Fermi surface after a search for lower electronic states, in the DFT code (9 atoms): 280 s on 16 vCPUs (Intel Xeon)."]}